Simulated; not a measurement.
{"material": "Fm-3m ErSb(100) on P2₁/c Ag₂SiS₃(001)", "family": "metals on semiconductors and insulators", "design": {"substrate": "Ag2SiS3", "film": "ErSb", "fit": 1}, "method": "One abrupt interface between two stoichiometric slabs in vacuum, at 0 K, with the film strained to the substrate. Indices are on the axes of each space group's standard setting. Each crystal was relaxed beforehand in r²SCAN+rVV10 in VASP. The learned potential PET-MAD ranked its faces and endings, and with D3 chose the arrangement, and but for magnetic metals and some other magnets set the film's thinning and inner displacements and each slab's far face, which DFT holds as they are. r²SCAN+rVV10 in our DFT code (PAW, 480 eV, dipole correction) relaxed up to 6 Å on each side of the interface, and the same atoms of each slab alone, for up to three pairs of endings. The values are those of the pair with the highest work of separation less the cost of its two cuts, which is the potential's less what the bare slabs gain in DFT. Band edges are those of the unstrained bulk crystals in HSE06, plus any spin–orbit shift from r²SCAN in VASP, lined up by the atoms' potentials in each slab's middle, and followed to the interface along any field there.", "check_against_measurements": {"summary": "The barriers were compared with published measurements on 249 pairs, whatever face was measured and with a pair's two barriers related by its measured gap, and were 0.45 eV off for electrons and 0.53 for holes (root mean square), with the largest misses on wide gaps. Their differences between two substrates under one metal beat predicting none, though for electrons only narrowly without the gaps of over 5 eV, but those between two metals on one substrate didn't: they were 0.44 eV off against 0.38, though 70% of those measured at 0.2 eV or more had the right sign. The works were compared with those of 62 pairs, mostly from liquid drops on ceramics or glass and then raised by 28% (the median by which the solid metals' calculated surface energies exceed their liquids' measured surface tensions), and were 0.76 J/m² too high on average, most of all on nitrides, SiC and diamond, and their differences were worse than predicting none (1.04 against 0.54 J/m²). The dipole is unchecked. Where two metals' barriers were calculated to differ by 0.65 eV or more, the measured difference was typically a third of that, so a ranking of metals is the calculation's, and may not hold in real contacts. The 25 electron barriers that were calculated at 0.6 eV or less, with 1.5 eV or more for holes, were 0.5 eV too low on average. About a fifth of the library was added after this comparison: most of its magnets, ordered alloys and semimetals, every crystal of over 24 atoms, and those with Pr, Nd or a noble gas. Eleven electron barriers with those metals, seven of them Cr's, were then 0.77 eV off, or 0.43 without Cr on BN, which was 2.2 eV too low. Three more were stopped unfinished.", "properties": {"electron barrier": {"bar": "missed, with an error in a change of substrate of 0.63 eV, against a bar of 0.40 and 1.31 for predicting no change", "least_change_taken_as_resolved": "0.65 eV"}, "hole barrier": {"bar": "missed, with an error in a change of substrate of 0.80 eV, against a bar of 0.40 and 1.71 for predicting no change", "least_change_taken_as_resolved": "0.8 eV"}}, "failed": {"a barrier's change between two metals on one substrate": "an error of 0.44 eV, against a bar of 0.40 and 0.38 for predicting no change", "work of separation": "an error in a change of 1.04 J/m², against a bar of 0.45 and 0.54 for predicting no change"}}, "known_limit": "Against measurements of liquid metals on crystals with a gap, this method's works of separation did worse than predicting no change. They are those of ideal, clean faces, and can be many times the measured ones, above all on diamond, SiC and nitrides. Where our DFT code holds a lanthanide's 4f shell in the core, it uses pslibrary's PAW files with an added f projector. That projector was set by agreement with VASP, so a repeat in VASP isn't wholly independent.", "warnings": ["The 4f electrons of Er are held in the core, as for a trivalent atom, by pslibrary's PAW files with an added f projector that was set by agreement with VASP.", "Nothing tests how far the two crystals would react in time, or whether this interface could be grown. Other faces, endings or oxygen contents can give very different values."], "caution": "Some of these results are doubtful; see the notes after them.", "substrate": {"formula": "Ag2SiS3", "space_group": "P2_1/c", "lattice_lengths_A": [6.587, 6.612, 13.043], "face": "(001)", "cells_in_the_ending": 1, "outer_planes_before_relaxing": "Ag, S₂ at 1.1 Å, Ag at 1.6 Å, Si₂S at 2.8 Å (the cut goes through a plane of Ag₂, and leaves it partly filled, with Ag)", "on_the_relaxed_bare_face": "each element's outermost atom lies at a depth of 0.0 Å for Ag, 0.2 Å for S and 2.0 Å for Si", "hse06_gap_eV": 2.51, "r2scan_rvv10_gap_without_spin_orbit_coupling_eV": 1.82, "spin_orbit_coupling_included": true, "bare_ionisation_energy_eV": 6.14, "bare_electron_affinity_eV": 3.63}, "film": {"formula": "ErSb", "space_group": "Fm-3m", "lattice_lengths_A": [6.12, 6.12, 6.12], "face": "(100)", "cells_in_the_ending": 1, "outer_planes_before_relaxing": "ErSb, ErSb at 3.1 Å", "on_the_relaxed_bare_face": "each element's outermost atom lies at a depth of 0.0 Å for Sb and 0.3 Å for Er", "note": "The lattice lengths are the unstrained crystal's, and the bare levels the strained film's.", "bare_work_function_eV": 4.17}, "fit": "5 cells of ErSb(100) on 2 of Ag₂SiS₃(001), with [031] along [110], in 87.1 Å² and 136 atoms; the film is strained by −3.4% and −3.7% in the plane and +0.5% along its normal", "values": {"electron_barrier_eV": 0.84, "hole_barrier_eV": 1.66, "work_of_separation_J_per_m2": 0.58, "shortest_distance_across_A": 2.69, "interface_dipole_eV": -0.3}, "standard_errors": {"interface_dipole_eV": 0.01}, "definitions": {"electron_barrier_eV": "The substrate's conduction edge less the Fermi level.", "hole_barrier_eV": "The Fermi level less the substrate's valence edge.", "work_of_separation_J_per_m2": "The energy to part the interface into two relaxed slabs, with the film still strained.", "shortest_distance_across_A": "The shortest distance between an atom of the substrate and one of the film.", "interface_dipole_eV": "How far joining raises the film's levels against the substrate's, from where a common vacuum level puts them.", "standard_errors": "Rough allowances for tied endings, a field in a slab, charge in r²SCAN's bands or a semimetal's gap on the k-mesh. They aren't statistical, and leave out the method's own error."}, "search": ["the learned potential PET-MAD, with D3's dispersion, relaxed 32 placings of 2 pairs of endings, and has a work of separation of 0.63 J/m² for this one", "Ag₂SiS₃ ends, before relaxing and in one cell of its face, in Ag, S₂ at 1.1 Å, Ag at 1.6 Å, Si₂S at 2.8 Å (the cut goes through a plane of Ag₂, and leaves it partly filled, with Ag)", "ErSb ends, before relaxing and in one cell of its face, in ErSb, ErSb at 3.1 Å", "the potential has no spin, and was given Y in place of Er"], "other_endings": ["in the same DFT with Ag₂SiS₃ ending in Ag, S₂ at 1.2 Å, Ag at 1.7 Å, Si₂S at 2.8 Å (the cut goes through a plane of Ag₂, and leaves it partly filled, with Ag), which ranks 0.00 J/m² behind: electron barrier 0.85 eV, hole barrier 1.66 eV, dipole −0.29 eV and work of separation 0.58 J/m², with a bare ionisation energy of 6.12 eV for Ag₂SiS₃ and Sb–Ag nearest across (its joined cell's furthest atom, of Ag, moved 1.20 Å)", "another pair of endings ties with the first, in this ranking or in the potential's alone, so its values could have come first"], "bonding": "shortest distance across 2.69 Å (Sb–Ag, the film's atom first); contacts within 1.17 times their covalent radii and 0.7 Å of both atoms' shortest: Sb–Ag 3.4 per nm² at 2.69–2.78 Å, Er–S 4.6 per nm² at 3.08–3.41 Å, Er–Ag 4.6 per nm² at 3.18–3.45 Å", "structure": {"cell_A": [[6.587, 6.612, 0.0], [-6.587, 6.612, 0.0], [0.0, 0.0, 48.0]], "symbols": "Ag S S Ag S Si Si S Ag S S Ag Ag S S Ag S Si Si S Ag S S Ag Ag S S Ag S Si Si S Ag S S Ag Ag S S Ag S Si Si S Ag S S Ag Ag S S Ag S Si Si S Ag S S Ag Ag S S Ag S Si Si S Ag S S Ag Ag S S Ag S Si Si S Ag S S Ag Ag S S Ag S Si Si S Ag S S Ag Er Sb Er Sb Er Sb Er Sb Er Sb Er Sb Er Sb Er Sb Er Sb Er Sb Er Sb Er Sb Er Sb Er Sb Er Sb Er Sb Er Sb Er Sb Er Sb Er Sb", "substrate_atoms": 96, "positions_from_the_learned_potential_A": [[-2.28, 9.83, 7.28], [-0.42, 8.3, 7.44], [2.57, 4.85, 7.41], [0.42, 3.92, 8.28], [-3.49, 7.8, 9.07], [-1.31, 7.68, 9.24], [3.23, 5.64, 9.23], [5.39, 5.54, 9.5], [1.72, 2.58, 10.65], [-0.69, 8.62, 11.01], [2.27, 5.0, 10.99], [-2.39, 10.14, 12.14], [-5.78, 6.83, 12.18], [-3.85, 8.29, 13.27], [-0.91, 11.93, 13.32], [3.27, 5.88, 13.8], [-0.4, 8.79, 14.76], [1.76, 2.28, 15.02], [-0.29, 10.94, 15.06], [1.87, 4.44, 15.32], [-1.81, 7.34, 16.28], [-4.22, 7.91, 16.76], [-1.28, 11.55, 16.81], [0.66, 6.39, 17.91], [-2.73, 9.69, 17.94], [-0.8, 8.24, 19.04], [2.14, 4.6, 19.09], [-0.27, 10.65, 19.57], [-3.94, 7.74, 20.53], [-1.78, 7.64, 20.79], [2.76, 5.59, 20.82], [4.92, 5.48, 21.08], [1.24, 2.57, 22.04], [-1.17, 8.62, 22.52], [1.77, 4.98, 22.58], [-2.88, 10.14, 23.67], [-6.27, 6.83, 23.7], [-4.52, 8.49, 25.11], [5.14, 5.31, 24.92], [2.65, 5.66, 25.47], [-0.57, 8.64, 26.17], [0.94, 2.4, 26.83], [-0.66, 10.79, 26.45], [1.23, 4.53, 27.24], [-2.86, 7.69, 27.14], [-5.11, 7.85, 28.47], [-1.6, 11.11, 28.31], [-0.34, 7.51, 28.72], [-2.28, 3.22, 7.28], [-0.42, 1.69, 7.44], [-4.02, 4.85, 7.41], [0.42, 10.53, 8.28], [3.1, 7.8, 9.07], [5.28, 7.68, 9.24], [-3.35, 5.64, 9.23], [-1.2, 5.54, 9.5], [1.72, 9.19, 10.65], [-0.69, 2.01, 11.01], [-4.32, 5.0, 10.99], [-2.39, 3.53, 12.14], [0.81, 6.83, 12.18], [2.74, 8.29, 13.27], [-0.91, 5.32, 13.32], [-3.32, 5.88, 13.8], [-0.4, 2.18, 14.76], [1.76, 8.89, 15.02], [-0.29, 4.33, 15.06], [1.87, 11.05, 15.32], [4.78, 7.34, 16.28], [2.37, 7.91, 16.76], [-1.28, 4.94, 16.81], [-5.93, 6.39, 17.91], [-2.73, 3.08, 17.94], [-0.8, 1.63, 19.04], [-4.45, 4.6, 19.09], [-0.27, 4.04, 19.57], [2.65, 7.74, 20.53], [4.81, 7.64, 20.79], [-3.83, 5.59, 20.82], [-1.67, 5.48, 21.08], [1.24, 9.19, 22.04], [-1.17, 2.01, 22.52], [-4.81, 4.98, 22.58], [-2.88, 3.53, 23.67], [0.32, 6.83, 23.7], [2.48, 8.11, 24.71], [-1.33, 5.29, 24.87], [-3.71, 6.1, 24.84], [-1.2, 2.42, 26.69], [1.61, 8.91, 26.41], [-0.92, 4.58, 26.79], [1.53, 11.08, 26.49], [4.68, 7.08, 28.52], [2.3, 8.1, 28.22], [-2.03, 5.58, 28.28], [0.82, 12.03, 28.81], [0.43, 7.73, 40.39], [-0.89, 10.38, 40.72], [-0.89, 10.37, 37.48], [0.43, 7.73, 37.38], [0.41, 7.75, 34.35], [-0.9, 10.4, 34.31], [-0.9, 10.4, 31.11], [0.43, 7.74, 31.31], [4.38, 6.41, 40.39], [3.06, 9.05, 40.72], [3.06, 9.05, 37.48], [4.38, 6.41, 37.38], [4.39, 6.44, 34.32], [3.04, 9.06, 34.24], [3.06, 9.05, 30.81], [4.39, 6.47, 31.25], [-0.89, 3.76, 40.39], [-2.21, 6.41, 40.72], [-2.21, 6.41, 37.48], [-0.89, 3.76, 37.38], [-0.91, 3.75, 34.28], [-2.21, 6.4, 34.32], [-2.16, 6.36, 31.16], [-0.85, 3.72, 31.17], [-3.53, 9.05, 40.39], [1.74, 5.09, 40.72], [1.75, 5.09, 37.48], [-3.53, 9.05, 37.38], [-3.51, 9.05, 34.31], [1.74, 5.1, 34.39], [1.76, 5.05, 31.37], [-3.45, 9.05, 31.26], [-4.84, 5.09, 40.39], [0.43, 1.12, 40.72], [0.43, 1.12, 37.48], [-4.84, 5.09, 37.38], [-4.85, 5.08, 34.34], [0.44, 1.12, 34.35], [0.5, 1.14, 31.18], [-4.81, 5.06, 31.28]], "relaxed_positions_A": [[-2.28, 9.83, 7.28], [-0.42, 8.3, 7.44], [2.57, 4.85, 7.41], [0.42, 3.92, 8.28], [-3.49, 7.8, 9.07], [-1.31, 7.68, 9.24], [3.23, 5.64, 9.23], [5.39, 5.54, 9.5], [1.72, 2.58, 10.65], [-0.69, 8.62, 11.01], [2.27, 5.0, 10.99], [-2.39, 10.14, 12.14], [-5.78, 6.83, 12.18], [-3.85, 8.29, 13.27], [-0.91, 11.93, 13.32], [3.27, 5.88, 13.8], [-0.4, 8.79, 14.76], [1.76, 2.28, 15.02], [-0.29, 10.94, 15.06], [1.87, 4.44, 15.32], [-1.81, 7.34, 16.28], [-4.22, 7.91, 16.76], [-1.28, 11.55, 16.81], [0.66, 6.39, 17.91], [-2.73, 9.69, 17.94], [-0.8, 8.24, 19.04], [2.14, 4.6, 19.09], [-0.27, 10.65, 19.57], [-3.94, 7.74, 20.53], [-1.78, 7.64, 20.79], [2.76, 5.59, 20.82], [4.92, 5.48, 21.08], [1.24, 2.57, 22.04], [-1.17, 8.62, 22.52], [1.77, 4.98, 22.58], [-2.88, 10.14, 23.67], [-6.27, 6.83, 23.7], [-4.59, 8.49, 24.95], [5.08, 5.39, 24.86], [2.68, 5.78, 25.56], [-0.73, 8.73, 26.06], [0.96, 2.38, 26.74], [-0.74, 10.87, 26.42], [1.21, 4.52, 27.15], [-2.6, 7.89, 27.53], [-4.97, 7.88, 28.38], [-1.66, 11.22, 28.27], [-0.12, 6.98, 28.86], [-2.28, 3.22, 7.28], [-0.42, 1.69, 7.44], [-4.02, 4.85, 7.41], [0.42, 10.53, 8.28], [3.1, 7.8, 9.07], [5.28, 7.68, 9.24], [-3.35, 5.64, 9.23], [-1.2, 5.54, 9.5], [1.72, 9.19, 10.65], [-0.69, 2.01, 11.01], [-4.32, 5.0, 10.99], [-2.39, 3.53, 12.14], [0.81, 6.83, 12.18], [2.74, 8.29, 13.27], [-0.91, 5.32, 13.32], [-3.32, 5.88, 13.8], [-0.4, 2.18, 14.76], [1.76, 8.89, 15.02], [-0.29, 4.33, 15.06], [1.87, 11.05, 15.32], [4.78, 7.34, 16.28], [2.37, 7.91, 16.76], [-1.28, 4.94, 16.81], [-5.93, 6.39, 17.91], [-2.73, 3.08, 17.94], [-0.8, 1.63, 19.04], [-4.45, 4.6, 19.09], [-0.27, 4.04, 19.57], [2.65, 7.74, 20.53], [4.81, 7.64, 20.79], [-3.83, 5.59, 20.82], [-1.67, 5.48, 21.08], [1.24, 9.19, 22.04], [-1.17, 2.01, 22.52], [-4.81, 4.98, 22.58], [-2.88, 3.53, 23.67], [0.32, 6.83, 23.7], [2.36, 8.18, 24.66], [-1.36, 5.28, 24.83], [-3.68, 6.18, 25.14], [-1.19, 2.36, 26.66], [1.45, 8.9, 26.4], [-0.95, 4.54, 26.76], [1.45, 11.08, 26.51], [4.63, 7.32, 28.63], [2.13, 8.04, 28.16], [-2.06, 5.48, 28.26], [0.63, 12.23, 28.87], [0.5, 7.7, 40.39], [-0.81, 10.35, 40.72], [-0.81, 10.35, 37.48], [0.5, 7.7, 37.38], [0.49, 7.71, 34.38], [-0.82, 10.36, 34.34], [-0.8, 10.35, 31.19], [0.54, 7.7, 31.37], [4.46, 6.38, 40.39], [3.14, 9.03, 40.72], [3.14, 9.02, 37.48], [4.46, 6.38, 37.38], [4.47, 6.4, 34.34], [3.13, 9.03, 34.34], [3.18, 9.01, 31.25], [4.48, 6.4, 31.25], [-0.81, 3.74, 40.39], [-2.13, 6.38, 40.72], [-2.13, 6.38, 37.48], [-0.81, 3.74, 37.38], [-0.81, 3.72, 34.29], [-2.14, 6.36, 34.37], [-2.07, 6.33, 31.29], [-0.76, 3.7, 31.16], [-3.45, 9.03, 40.39], [1.82, 5.06, 40.72], [1.82, 5.06, 37.48], [-3.45, 9.03, 37.38], [-3.43, 9.01, 34.31], [1.83, 5.06, 34.42], [1.85, 5.01, 31.45], [-3.38, 9.01, 31.22], [-4.77, 5.06, 40.39], [0.5, 1.09, 40.72], [0.5, 1.09, 37.48], [-4.77, 5.06, 37.38], [-4.78, 5.06, 34.31], [0.52, 1.09, 34.37], [0.57, 1.11, 31.27], [-4.72, 5.03, 31.2]], "largest_force_eV_per_A": 0.072}, "notes_on_the_results": {"warnings": ["Ag₂SiS₃'s bare levels, and so the dipole, are those of its partly filled plane, and may be far from a real surface's. So may the line-up, where the crystals hardly bond.", "ErSb has few states at its Fermi level, which its faces, strain or doping can therefore move, and it's calculated without spin–orbit coupling."]}, "run_times": ["structure search with the learned potential PET-MAD and D3 (136 atoms): 344 s on 16 vCPUs (AMD EPYC).", "r²SCAN+rVV10 potentials and edges of a bulk crystal in our DFT code (24 atoms): 13 s on 16 vCPUs (AMD EPYC).", "HSE06 band edges of a bulk crystal in our DFT code (24 atoms): 30 s on 60 vCPUs (AMD EPYC).", "r²SCAN+rVV10 relaxation of a slab in our DFT code, 5 runs (40 to 136 atoms): 51 to 633 s each on 16 vCPUs (AMD EPYC).", "r²SCAN+rVV10 single point of a slab in our DFT code, 2 runs (136 atoms): 397 to 456 s each on 60 vCPUs (AMD EPYC).", "r²SCAN+rVV10 single point of a slab in our DFT code, 3 runs (40 to 96 atoms): 82 to 566 s each on 16 vCPUs (AMD EPYC, Intel Xeon)."]}